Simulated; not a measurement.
{"reaction": "WCl5 + Si(NH2)4 → W(NH2)Cl4 + SiCl(NH2)3", "site": "Si(NH2)4 stands for an amino group. The surface is silicon nitride.", "what": "Exchange. It breaks W–Cl and Si–N, and makes W–N and Si–Cl.", "about": "In area-selective deposition, unwanted growth often starts at a few sites or flaws of the surface that should stay bare. This is one first reaction at such a site, of a precursor, a fragment of one, an inhibitor, a co-reactant or a by-product. The second reactant is a small molecule that stands for one site of a surface, and its other groups only cap the bonds that would go on into the solid. It's free in the gas, so it lacks the solid's stiffness, crowding and neighbouring sites, and a cap that bends round and binds can set a value or a trend. Each molecule is taken as a monomer, though some dimerise, as many of Al's do. The entropies and rates are those of two free molecules, so they don't give a chance of sticking to a surface. The reaction was listed by rule, so the same pair may react faster in another way, and its molecules may never have been made. A complex may be held by a cap, and needn't be the lowest. Formulas show which atoms were joined at the start, and no multiple bonds.", "method": {"program": "PySCF 2.15.1, in Gaussian basis sets with density fitting. Elements beyond Kr have scalar-relativistic core potentials, and lighter ones no relativity.", "search": "The learned potential OrbMol-v2 searched each molecule's shapes, conformers and spins. It sought the path from random guesses with the bonds half made, and by drawing the free molecules together, and followed each saddle down on both sides. Isomers of one complex are taken to interconvert freely.", "structures": "The lowest few forms of each molecule and the lowest path's saddles were relaxed in ωB97X-D3(BJ), in def2-TZVP with def2-SVP on C and H. So were that path's intermediates, and the reactants' complex and the deepest one where the potential binds them by over 34 kJ/mol, in one whole spin. That functional also gave the harmonic vibrations (by finite differences), the dipoles, the Mayer bond orders and the Hirshfeld charges, whose free atoms are spherical, spin-restricted Hartree–Fock ones.", "energies": "Single points on those structures in def2-TZVPD, with no counterpoise correction. ωB97M-V is the main method, and each molecule has the spin that is lowest in it. Open shells are unrestricted, and so is a singlet saddle, pair's complex or molecule with a partly filled d shell, where ωB97X-D3(BJ) finds that lower. Those states were tested for stability only in that functional, from which the others start. The d⁰ molecules of Cr, Ru and Os were tested too, unless a doubt says otherwise, but are taken as open shells only where all four functionals prefer that by 8 kJ/mol or more, since exact exchange favours it. Other singlet molecules are restricted and untested. r²SCAN has no exact exchange, and usually puts barriers too low. Spin–orbit coupling is left out, but for the levels of free O, OH and halogen atoms, which are from separate first-order PBE0 runs in our DFT code.", "CCSD(T)": "On restricted Hartree–Fock orbitals with a frozen core, in def2-TZVPP, plus MP2's change on going to def2-QZVPP. It isn't extrapolated to a complete basis. Transition metals' outer s and p shells, and the d shells of Ga to Br and In to I, are correlated in these valence bases with no counterpoise correction, which overbinds their saddles and complexes (by up to 26 kJ/mol, or 39%, in a few tests in MP2).", "thermal_terms": "Ideal gases at 1 bar, of rigid rotors with unscaled harmonic vibrations, each in one conformer. The entropy of modes under about 100 cm⁻¹ is damped by Grimme's formula. All the methods share these terms.", "rates": "Transition-state theory from the free reactants over each saddle, with Eckart's tunnelling. That is in series with their meeting, as hard spheres 5 Å across, and with the products' parting, by detailed balance with such a meeting (or for a single product, with its falling apart at kT/h). They're forward rates, in the limit of high pressure, with any complex in a steady state. An error of 10 kJ/mol changes one eightfold at 300 °C. The shared entropies' error can be tenfold too, and isn't in the spread."}, "known_errors": ["Against measurements on small molecules, ωB97M-V missed three of our five marks. Its reaction enthalpies are off by 7 kJ/mol on average (8%) in 27 cases with no transition metal, which passed, and by 20 (24%) in 14 with one, which missed. Its 16 rates of abstraction are off threefold on average, which passed. Its 12 other rates are off twentyfold, and their changes between like cases by 106%, which missed. The worst are its only two of transition metals: Ti(NMe2)4 with NH3 is ten million times too slow, for no known reason, and Fe(CO)4 with H2, which changes spin, 20,000 times too fast. Its 20 activation energies are off by 7 kJ/mol (42%), which missed. In that order CCSD(T), which lacks that Ti case, is off by 6%, 16%, elevenfold, eightfold and 21%. Four more cases have no calculated rate. Nearly all the rates are of silanes and germanes, and none is of Mo, W, Ru, Rh or Ir, nor of an exchange between centres, a silylation, an addition to an oxo or a transfer of O.", "In 47 random cases with a rate, most of them small, a separate search from other random starts gave one over ten times higher in 1 (2%), by 300,000 times, and over ten times lower in 2.", "DFT refines only the potential's lowest saddle for a stage, unless that fails. ", "No site's model was checked against a measurement on a surface. So a small difference between two sites may be chance."], "molecules": {"WCl5": {"spin": "doublet", "reacting_bonds": ["W–Cl 2.30 Å, order 1.10"], "charges_e": ["W +0.51"], "dipole_D": 0.77, "symmetry_number": 6}, "Si(NH2)4": {"spin": "singlet", "reacting_bonds": ["Si–N 1.72 Å, order 1.18"], "charges_e": ["Si +0.46"], "dipole_D": 0.01, "symmetry_number": 4}, "W(NH2)Cl4": {"spin": "doublet", "reacting_bonds": ["W–N 1.89 Å, order 1.41"], "charges_e": ["W +0.55"], "dipole_D": 2.42, "symmetry_number": 2}, "SiCl(NH2)3": {"spin": "singlet", "reacting_bonds": ["Si–Cl 2.07 Å, order 1.10"], "charges_e": ["Si +0.44"], "dipole_D": 2.49, "symmetry_number": 1}}, "reaction_enthalpy_at_298_K_kJ_mol": {"ωB97M-V": -68.8, "PW6B95-D3(BJ)": -62.8, "PBE0-D3(BJ)": -66.2, "r²SCAN-D4": -63.8, "CCSD(T)": -68.4, "range": "6.0 kJ/mol, 9% of their mean size", "signs": "agree"}, "of_which_zero_point_kJ_mol": 0.9, "reaction_entropy_at_298_K_J_mol_K": 21.7, "ωB97M-V_reaction_free_energy_at_1_bar_kJ_mol": {"100 °C": -77.1, "200 °C": -79.5, "300 °C": -82.0, "400 °C": -84.5}, "paths": [{"whole_spin": "doublet", "tries": 224, "path": "The lowest found. A lower one may exist.", "stages": [{"saddle_between": "the reactants' complex and the products' complex, by descents on the potential, whose saddle is like this one", "imaginary_mode_cm-1": "118i", "enthalpy_over_the_free_reactants_at_298_K_kJ_mol": {"ωB97M-V": -29.4, "PW6B95-D3(BJ)": -31.1, "PBE0-D3(BJ)": -27.0, "r²SCAN-D4": -18.6, "range": "12.5 kJ/mol, 47% of their mean size", "signs": "agree"}, "of_which_zero_point_kJ_mol": 18.2, "entropy_at_298_K_J_mol_K": -205.5, "parting": ["W–Cl 3.17 Å, order 0.29", "Si–N 1.83 Å, order 0.91"], "forming": ["W–N 2.17 Å, order 0.68", "Si–Cl 2.44 Å, order 0.59"], "other_bonds_between_the_two": ["W–N 2.20 Å, order 0.62"], "charge_on_the_first_reactants_atoms_e": -0.3, "spin_on_them": 0.97, "structure_Å": "W 0.00 0.00 0.00; Cl -1.89 -0.99 -0.77; Cl -0.72 2.06 -0.63; Cl 2.25 0.84 0.09; Cl -1.85 -0.82 2.44; Cl 0.99 -1.21 -1.68; N 0.11 -1.13 4.46; H -0.82 -1.40 4.71; H 0.75 -1.05 5.23; Si 0.52 -0.54 2.92; N 0.64 -1.53 1.39; H 1.58 -1.86 1.19; H -0.03 -2.30 1.34; N 2.18 -0.17 3.23; H 2.71 -0.71 3.90; H 2.77 0.21 2.51; N 0.13 0.96 1.97; H -0.77 1.37 2.20; H 0.86 1.67 1.98"}], "lowest_complexes_found": [{"what": "the products' complex", "enthalpy_over_the_free_reactants_at_298_K_kJ_mol": {"ωB97M-V": -149.7, "PW6B95-D3(BJ)": -142.8, "PBE0-D3(BJ)": -146.1, "r²SCAN-D4": -137.0, "range": "12.7 kJ/mol, 9% of their mean size", "signs": "agree"}, "entropy_at_298_K_J_mol_K": -171.2, "parting": ["W–Cl 4.15 Å, order 0.00", "Si–N 3.36 Å, order 0.03"], "forming": ["W–N 1.92 Å, order 1.37", "Si–Cl 2.05 Å, order 1.16"], "other_bonds_between_the_two": ["W–N 2.27 Å, order 0.48"], "charge_on_the_first_reactants_atoms_e": -0.32, "spin_on_them": 0.99}, {"what": "the reactants' complex", "enthalpy_over_the_free_reactants_at_298_K_kJ_mol": {"ωB97M-V": -126.7, "PW6B95-D3(BJ)": -126.1, "PBE0-D3(BJ)": -126.4, "r²SCAN-D4": -120.3, "range": "6.4 kJ/mol, 5% of their mean size", "signs": "agree"}, "entropy_at_298_K_J_mol_K": -171.1, "parting": ["W–Cl 2.34 Å, order 1.02", "Si–N 1.81 Å, order 0.86"], "forming": ["W–N 2.25 Å, order 0.52", "Si–Cl 3.48 Å, order 0.05"], "charge_on_the_first_reactants_atoms_e": -0.22, "spin_on_them": 0.98}]}], "rates": {"°C": [100, 200, 300, 400], "log10_rate_constant_cm3_per_molecule_and_s": {"ωB97M-V": [-13.1, -13.8, -14.3, -14.6], "PW6B95-D3(BJ)": [-12.8, -13.6, -14.1, -14.5], "PBE0-D3(BJ)": [-13.4, -14.1, -14.5, -14.8], "r²SCAN-D4": [-14.6, -15.0, -15.3, -15.5], "range": [1.8, 1.4, 1.2, 1.0]}, "ωB97M-V_log10_chance_per_collision": [-3.5, -4.3, -4.8, -5.2], "ωB97M-V_limited_at_300_°C_by": "a saddle", "ωB97M-V_tunnelling_factor_at_the_highest_saddle": [1.0, 1.0, 1.0, 1.0]}, "doubts": ["An open 5d shell has strong spin–orbit coupling, which is left out, and can move these energies by tens of kJ/mol.", "Some of these results are doubtful; see the notes after them."], "notes_on_the_results": {"doubts": ["The highest saddle is also held by another of the model's groups (W–N 2.20 Å, order 0.62). Unless that is a neighbouring group of the site itself, a surface may not offer it, so the saddle may lie too low.", "Its highest saddle lies below the free reactants in electronic energy, where transition-state theory overstates the rate. No barrier was sought on the way into the complex before it."]}, "run_times": ["search over shapes, conformers and spins, with the learned potential OrbMol-v2, 4 runs (6 to 13 atoms): 28 to 44 s each on 4 vCPUs (AMD EPYC, Intel Xeon).", "ωB97X-D3(BJ) relaxations and vibrations, and single points in four functionals, in PySCF, 2 runs (6 to 8 atoms): 1,507 to 1,793 s each on 16 vCPUs (AMD EPYC).", "ωB97X-D3(BJ) relaxations and vibrations, and single points in four functionals, in PySCF, 2 runs (11 to 13 atoms): 249 to 255 s each on 8 vCPUs (AMD EPYC).", "search for a reaction's path, with the learned potential OrbMol-v2, 2 runs (19 atoms): 663 to 764 s each on 16 vCPUs (AMD EPYC).", "ωB97X-D3(BJ) saddle search and vibrations, and single points in four functionals, in PySCF (19 atoms): 3,054 s on 32 vCPUs (Intel Xeon).", "ωB97X-D3(BJ) relaxation of a complex, its vibrations, and single points in four functionals, in PySCF, 2 runs (19 atoms): 4,133 to 4,712 s each on 32 vCPUs (AMD EPYC, Intel Xeon).", "CCSD(T) in a triple-zeta basis, and MP2 in that and a quadruple-zeta one, in PySCF, 2 runs (6 to 8 atoms): 3,514 to 5,439 s each on 16 vCPUs (AMD EPYC).", "CCSD(T) in a triple-zeta basis, and MP2 in that and a quadruple-zeta one, in PySCF, 2 runs (11 to 13 atoms): 298 to 657 s each on 8 vCPUs (AMD EPYC)."]}